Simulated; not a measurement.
{"formula": "LaY3V4O16", "space_group": "C222", "property": "Bader charges", "method": {"name": "r²SCAN, with Bader's analysis of the density", "program": "our DFT code", "known_error": "In our tests on over 100 crystals, our DFT code's and VASP's mean charges of an element differed by 0.01 e in the median, and by about 0.3 e at most, in perchlorates, where our DFT code's match a calculation with all the electrons."}, "notes": ["A Bader charge is not an oxidation state: in a salt it's usually smaller, and in an alloy it also counts how the atoms share the space.", "Our own script averages the atoms' charges, and gives any maximum of the density on a bond between two like atoms of a non-metal or metalloid to those atoms.", "The remaining notes are on the crystal's structure and ground state.", "In our tests on thirteen oxides of pentavalent V, the gap in r²SCAN was from 13% narrower than the measured one to 30% wider, and more often wider."], "structure": {"cell": {"a": 6.353, "b": 10.169, "c": 10.232}, "sites": [["La", "2a", 0, 0, 0], ["Y", "2c", 0.5, 0, 0.5], ["Y", "4k", 0.25, 0.25, 0.2549], ["V", "2b", 0, 0.5, 0], ["V", "2d", 0, 0, 0.5], ["V", "4k", 0.25, 0.25, 0.7403], ["O", "8l", 0.0745, 0.1621, 0.831], ["O", "8l", 0.0768, 0.3428, 0.6518], ["O", "8l", 0.1656, 0.4064, 0.0931], ["O", "8l", 0.1719, 0.0914, 0.4089]], "relaxed_in": "r²SCAN", "starting_structure": "a guess, made by putting other elements into another crystal's structure, and relaxing or resizing it with learned potentials"}, "values": {"mean_charges_e": {"La": 2.24, "Y": 2.32, "V": 2.27, "O": -1.14}, "mean_basin_volumes_Å3": {"La": 17.2, "Y": 12.2, "V": 7.5, "O": 15.4}}, "ground_state": {"method": "r²SCAN", "program": "our DFT code", "energy_above_hull_meV_per_atom": 9, "magnetic_order": "none"}, "run_times": {"this_property": ["Our DFT code, r²SCAN single point with Bader charges (24 atoms, 120 k-points): 22 s on 16 vCPUs (AMD EPYC)."]}}